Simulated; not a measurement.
{"material": "Fd-3m Si(110) on Pna2₁ LiB₃O₅(100)", "family": "junctions of semiconductors and insulators", "design": {"substrate": "LiB3O5", "film": "Si", "fit": 1}, "method": "One abrupt interface between two stoichiometric slabs in vacuum, at 0 K, with the film strained to the substrate. Indices are on the axes of each space group's standard setting. Each crystal was relaxed beforehand in r²SCAN+rVV10 in VASP. The learned potential PET-MAD ranked its faces and endings, and with D3 chose the arrangement, and but for magnetic metals and some other magnets set the film's thinning and inner displacements and each slab's far face, which DFT holds as they are. r²SCAN+rVV10 in our DFT code (PAW, 480 eV, dipole correction) relaxed up to 6 Å on each side of the interface, and the same atoms of each slab alone, for up to three pairs of endings. The values are those of the pair with the highest work of separation less the cost of its two cuts, which is the potential's less what the bare slabs gain in DFT. Band edges are those of the unstrained bulk crystals in HSE06, plus any spin–orbit shift from r²SCAN in VASP, lined up by the atoms' potentials in each slab's middle, and followed to the interface along any field there.", "check_against_measurements": {"summary": "The valence offsets were compared with published measurements on 103 pairs, whatever face was measured, and the conduction offsets on 40, many of them derived from measured gaps. They were 0.91 and 0.93 eV off (root mean square). Half of the valence offsets were within 0.38 eV, but 19 missed by over 1 eV, and the worst by 3.9 eV. Sorted afterwards, those with a face that is said to be made neutral by a partly filled plane, or with a warning of a field, did no better than predicting no change, and those with a gap of over 6 eV were about 1.2 eV off. The work and the dipole are unchecked. About a fifth of the library was added after this comparison: most of its magnets, ordered alloys and semimetals, every crystal of over 24 atoms, and those with Pr, Nd or a noble gas.", "properties": {"valence offset": {"bar": "missed, with a mean error in a change of 0.92 eV, against a bar of 0.35 and 1.76 for predicting no change", "least_change_taken_as_resolved": "0.95 eV"}, "conduction offset": {"bar": "missed, with a mean error in a change of 0.70 eV, against a bar of 0.35 and 1.42 for predicting no change", "least_change_taken_as_resolved": "0.95 eV"}}}, "known_limit": "Our DFT code often warns that a k-mesh, which is shifted off Γ, lacks the crystal's symmetry. For 107 bulk crystals with that warning, the HSE06 gaps were within 0.1 eV of VASP's. Its effect on the slabs is untested.", "warnings": ["Only those faces of LiB₃O₅ that have small cells were tried, so it may have one of lower energy.", "Nothing tests how far the two crystals would react in time, or whether this interface could be grown. Other faces, endings or oxygen contents can give very different values."], "caution": "Some of these results are doubtful; see the notes after them.", "substrate": {"formula": "LiB3O5", "space_group": "Pna2_1", "lattice_lengths_A": [8.302, 7.328, 5.168], "face": "(100)", "cells_in_the_ending": 1, "outer_planes_before_relaxing": "O, B at 0.4 Å, BO at 0.7 Å, LiO₂ at 1.2 Å (the cut goes through a plane of O₂, and leaves it partly filled, with O)", "on_the_relaxed_bare_face": "each element's outermost atom lies at a depth of 0.0 Å for O, 0.5 Å for B and 1.2 Å for Li", "hse06_gap_eV": 8.42, "r2scan_rvv10_gap_without_spin_orbit_coupling_eV": 7.15, "spin_orbit_coupling_included": false, "bare_ionisation_energy_eV": 8.87, "bare_electron_affinity_eV": 0.45}, "film": {"formula": "Si", "space_group": "Fd-3m", "lattice_lengths_A": [5.431, 5.431, 5.431], "face": "(110)", "cells_in_the_ending": 1, "outer_planes_before_relaxing": "Si₂, Si₂ at 1.9 Å", "note": "The lattice lengths are the unstrained crystal's, and the bare levels the strained film's.", "hse06_gap_eV": 1.12, "r2scan_rvv10_gap_without_spin_orbit_coupling_eV": 0.72, "spin_orbit_coupling_included": false, "bare_ionisation_energy_eV": 5.44, "bare_electron_affinity_eV": 4.32}, "fit": "2 cells of Si(110) on 1 of LiB₃O₅(100), with [001] along [001], in 37.9 Å² and 142 atoms; the film is strained by −4.6% and −4.8% in the plane and +3.3% along its normal", "values": {"valence_offset_eV": 5.2, "conduction_offset_eV": -2.1, "work_of_separation_J_per_m2": 1.47, "shortest_distance_across_A": 1.71, "interface_dipole_eV": 1.77, "alignment": "straddling (type I), with the lower conduction edge in Si and the higher valence edge in Si"}, "standard_errors": {}, "definitions": {"valence_offset_eV": "The film's valence edge less the substrate's.", "conduction_offset_eV": "The film's conduction edge less the substrate's.", "work_of_separation_J_per_m2": "The energy to part the interface into two relaxed slabs, with the film still strained.", "shortest_distance_across_A": "The shortest distance between an atom of the substrate and one of the film.", "interface_dipole_eV": "How far joining raises the film's levels against the substrate's, from where a common vacuum level puts them."}, "search": ["the learned potential PET-MAD, with D3's dispersion, relaxed 32 placings of 2 pairs of endings, and has a work of separation of 1.56 J/m² for this one", "LiB₃O₅ ends, before relaxing and in one cell of its face, in O, B at 0.4 Å, BO at 0.7 Å, LiO₂ at 1.2 Å (the cut goes through a plane of O₂, and leaves it partly filled, with O)", "Si ends, before relaxing and in one cell of its face, in Si₂, Si₂ at 1.9 Å", "the far face of Si, away from the interface, is capped with hydrogen, which the count of atoms includes"], "other_endings": ["in the same DFT with LiB₃O₅ ending in LiO, B at 1.1 Å, O₂ at 1.6 Å, BO at 2.3 Å (the cut goes through a plane of LiO₂, and leaves it partly filled, with LiO), which ranks 0.32 J/m² behind: valence offset +5.01 eV, conduction offset −2.29 eV, dipole +1.32 eV and work of separation 1.21 J/m², with a bare ionisation energy of 9.13 eV for LiB₃O₅ and Si–O nearest across (its joined cell's furthest atom, of Li, moved 1.38 Å; less sure, for states deep in a bare slab's gap and a rearranged joined cell)"], "bonding": "shortest distance across 1.71 Å (Si–O, the film's atom first); contacts within 1.17 times their covalent radii and 0.7 Å of both atoms' shortest: Si–O 5.3 per nm² at 1.71–1.80 Å, Si–B 5.3 per nm² at 2.10–2.25 Å", "structure": {"cell_A": [[5.168, 0.0, 0.0], [0.0, 7.328, 0.0], [0.0, 0.0, 60.48]], "symbols": "O B B O O O Li O B B O Li O O O B B O O B B O O O Li O B B O Li O O O B B O O B B O O O Li O B B O Li O O O B B O O B B O O O Li O B B O Li O O O B B O O B B O O O Li O B B O Li O O O B B O Si Si Si Si Si Si Si Si Si Si Si Si Si Si Si Si Si Si Si Si Si Si Si Si H H Si Si Si Si Si Si Si Si Si Si Si Si Si Si Si Si Si Si Si Si Si Si Si Si H H", "substrate_atoms": 90, "positions_from_the_learned_potential_A": [[3.68, 0.76, 7.86], [2.97, 7.09, 8.43], [3.41, 2.06, 8.32], [4.26, 3.02, 8.55], [3.58, 5.86, 8.69], [1.71, 7.28, 8.95], [2.76, 4.11, 9.08], [2.06, 2.29, 8.76], [1.46, 1.24, 9.4], [4.42, 6.06, 9.78], [0.21, 5.12, 10.09], [5.06, 3.16, 10.21], [4.26, 7.16, 10.53], [0.8, 1.46, 10.55], [2.26, 4.6, 10.99], [1.23, 5.5, 10.96], [0.18, 0.37, 11.33], [1.19, 6.66, 11.67], [3.78, 2.99, 11.83], [2.86, 4.08, 12.21], [3.79, 1.84, 12.55], [4.81, 0.92, 12.56], [3.61, 5.17, 12.86], [1.8, 3.64, 13.12], [2.58, 6.84, 13.14], [2.73, 1.47, 13.36], [1.83, 2.45, 13.77], [4.41, 4.88, 13.93], [0.14, 5.86, 14.33], [5.16, 0.49, 14.55], [4.39, 3.69, 14.57], [1.03, 2.15, 14.83], [2.23, 6.41, 15.14], [1.22, 5.49, 15.14], [0.27, 3.25, 15.49], [1.22, 4.33, 15.85], [3.81, 0.67, 16.0], [2.86, 6.91, 16.36], [3.8, 1.83, 16.7], [4.82, 2.75, 16.71], [3.61, 5.82, 17.01], [1.8, 0.03, 17.27], [2.58, 4.15, 17.29], [2.73, 2.2, 17.51], [1.83, 1.21, 17.92], [4.41, 6.12, 18.08], [0.14, 5.13, 18.49], [5.16, 3.17, 18.7], [4.39, 7.3, 18.73], [1.03, 1.51, 18.98], [2.23, 4.58, 19.29], [1.22, 5.5, 19.29], [0.27, 0.42, 19.64], [1.22, 6.66, 20.0], [3.81, 2.99, 20.15], [2.86, 4.08, 20.51], [3.8, 1.83, 20.86], [4.82, 0.92, 20.86], [3.61, 5.17, 21.17], [1.8, 3.64, 21.42], [2.58, 6.84, 21.44], [2.73, 1.47, 21.66], [1.83, 2.45, 22.07], [4.41, 4.88, 22.23], [0.14, 5.86, 22.64], [5.16, 0.49, 22.86], [4.39, 3.69, 22.88], [1.03, 2.15, 23.14], [2.23, 6.4, 23.48], [1.2, 5.5, 23.45], [0.28, 3.23, 23.77], [1.22, 4.33, 24.15], [3.81, 0.66, 24.33], [2.88, 6.88, 24.69], [3.82, 1.79, 25.07], [4.79, 2.77, 25.0], [3.67, 5.8, 25.3], [1.85, 7.3, 25.63], [3.05, 4.06, 24.89], [2.75, 2.16, 25.89], [1.88, 1.14, 26.29], [4.41, 6.06, 26.42], [5.12, 5.06, 26.99], [0.6, 3.29, 26.8], [4.4, 7.3, 26.98], [1.05, 1.46, 27.32], [1.37, 4.12, 28.5], [0.42, 5.19, 28.37], [0.15, 0.51, 27.94], [1.05, 6.69, 28.53], [1.19, 7.01, 51.47], [4.99, 1.51, 51.47], [3.78, 1.51, 49.49], [2.41, 7.0, 49.49], [1.19, 7.0, 47.51], [5.0, 1.51, 47.51], [3.77, 1.5, 45.53], [2.41, 7.0, 45.53], [1.19, 7.0, 43.55], [5.0, 1.5, 43.55], [3.77, 1.5, 41.57], [2.41, 7.0, 41.57], [1.19, 7.0, 39.58], [5.0, 1.5, 39.58], [3.77, 1.5, 37.6], [2.41, 7.0, 37.6], [1.19, 7.0, 35.62], [5.0, 1.5, 35.62], [3.8, 1.52, 33.61], [2.43, 7.03, 33.65], [1.19, 7.04, 31.69], [4.92, 1.51, 31.54], [3.83, 1.43, 29.4], [2.38, 6.95, 29.68], [2.14, 7.01, 52.62], [4.04, 1.51, 52.62], [1.19, 3.34, 51.47], [4.99, 5.18, 51.47], [3.78, 5.17, 49.49], [2.41, 3.34, 49.49], [1.19, 3.34, 47.51], [5.0, 5.17, 47.51], [3.77, 5.17, 45.53], [2.41, 3.33, 45.53], [1.19, 3.34, 43.55], [5.0, 5.17, 43.55], [3.77, 5.17, 41.57], [2.41, 3.33, 41.57], [1.19, 3.34, 39.58], [5.0, 5.17, 39.58], [3.77, 5.17, 37.6], [2.41, 3.33, 37.6], [1.19, 3.34, 35.62], [5.0, 5.17, 35.62], [3.75, 5.16, 33.66], [2.4, 3.31, 33.63], [1.23, 3.3, 31.61], [5.04, 5.17, 31.75], [3.97, 5.21, 29.73], [2.49, 3.48, 29.6], [2.14, 3.35, 52.62], [4.04, 5.18, 52.62]], "relaxed_positions_A": [[3.68, 0.76, 7.86], [2.97, 7.09, 8.43], [3.41, 2.06, 8.32], [4.26, 3.02, 8.55], [3.58, 5.86, 8.69], [1.71, 7.28, 8.95], [2.76, 4.11, 9.08], [2.06, 2.29, 8.76], [1.46, 1.24, 9.4], [4.42, 6.06, 9.78], [0.21, 5.12, 10.09], [5.06, 3.16, 10.21], [4.26, 7.16, 10.53], [0.8, 1.46, 10.55], [2.26, 4.6, 10.99], [1.23, 5.5, 10.96], [0.18, 0.37, 11.33], [1.19, 6.66, 11.67], [3.78, 2.99, 11.83], [2.86, 4.08, 12.21], [3.79, 1.84, 12.55], [4.81, 0.92, 12.56], [3.61, 5.17, 12.86], [1.8, 3.64, 13.12], [2.58, 6.84, 13.14], [2.73, 1.47, 13.36], [1.83, 2.45, 13.77], [4.41, 4.88, 13.93], [0.14, 5.86, 14.33], [5.16, 0.49, 14.55], [4.39, 3.69, 14.57], [1.03, 2.15, 14.83], [2.23, 6.41, 15.14], [1.22, 5.49, 15.14], [0.27, 3.25, 15.49], [1.22, 4.33, 15.85], [3.81, 0.67, 16.0], [2.86, 6.91, 16.36], [3.8, 1.83, 16.7], [4.82, 2.75, 16.71], [3.61, 5.82, 17.01], [1.8, 0.03, 17.27], [2.58, 4.15, 17.29], [2.73, 2.2, 17.51], [1.83, 1.21, 17.92], [4.41, 6.12, 18.08], [0.14, 5.13, 18.49], [5.16, 3.17, 18.7], [4.39, 7.3, 18.73], [1.03, 1.51, 18.98], [2.23, 4.58, 19.29], [1.22, 5.5, 19.29], [0.27, 0.42, 19.64], [1.22, 6.66, 20.0], [3.81, 2.99, 20.15], [2.86, 4.08, 20.51], [3.8, 1.83, 20.86], [4.82, 0.92, 20.86], [3.61, 5.17, 21.17], [1.8, 3.64, 21.42], [2.58, 6.84, 21.44], [2.73, 1.47, 21.66], [1.83, 2.45, 22.07], [4.41, 4.88, 22.23], [0.14, 5.86, 22.64], [5.16, 0.49, 22.86], [4.39, 3.69, 22.88], [1.03, 2.15, 23.13], [2.24, 6.41, 23.44], [1.22, 5.5, 23.45], [0.28, 3.24, 23.78], [1.23, 4.33, 24.14], [3.81, 0.67, 24.3], [2.88, 6.9, 24.67], [3.83, 1.79, 25.06], [4.8, 2.76, 25.01], [3.65, 5.81, 25.28], [1.83, 7.32, 25.58], [2.93, 4.06, 25.16], [2.78, 2.15, 25.9], [1.87, 1.14, 26.27], [4.4, 6.08, 26.41], [5.09, 5.06, 26.99], [0.42, 3.24, 26.97], [4.4, 7.32, 26.95], [1.04, 1.47, 27.31], [1.36, 4.12, 28.48], [0.41, 5.21, 28.37], [0.12, 0.53, 27.94], [1.05, 6.68, 28.5], [1.18, 7.02, 51.47], [4.99, 1.52, 51.47], [3.77, 1.52, 49.48], [2.4, 7.01, 49.48], [1.18, 7.01, 47.5], [4.99, 1.52, 47.5], [3.77, 1.51, 45.53], [2.41, 7.01, 45.53], [1.18, 7.01, 43.55], [4.99, 1.51, 43.55], [3.77, 1.51, 41.56], [2.41, 7.01, 41.56], [1.18, 7.01, 39.58], [4.99, 1.51, 39.58], [3.77, 1.51, 37.6], [2.41, 7.01, 37.6], [1.18, 7.01, 35.61], [4.99, 1.51, 35.61], [3.81, 1.53, 33.6], [2.43, 7.04, 33.64], [1.19, 7.05, 31.68], [4.91, 1.52, 31.52], [3.82, 1.43, 29.38], [2.38, 6.95, 29.68], [2.13, 7.02, 52.62], [4.04, 1.52, 52.62], [1.18, 3.35, 51.47], [4.99, 5.18, 51.47], [3.77, 5.18, 49.48], [2.4, 3.35, 49.48], [1.18, 3.35, 47.5], [4.99, 5.18, 47.5], [3.77, 5.18, 45.53], [2.41, 3.34, 45.53], [1.18, 3.34, 43.55], [4.99, 5.18, 43.55], [3.77, 5.18, 41.56], [2.41, 3.34, 41.56], [1.18, 3.34, 39.58], [4.99, 5.18, 39.58], [3.77, 5.18, 37.6], [2.41, 3.34, 37.6], [1.18, 3.34, 35.61], [4.99, 5.18, 35.61], [3.74, 5.16, 33.65], [2.39, 3.31, 33.62], [1.22, 3.3, 31.59], [5.04, 5.17, 31.75], [3.96, 5.22, 29.71], [2.49, 3.48, 29.6], [2.13, 3.36, 52.62], [4.04, 5.18, 52.62]], "largest_force_eV_per_A": 0.039}, "notes_on_the_results": {"warnings": ["LiB₃O₅'s bare levels, and so the dipole, are those of its partly filled plane, and may be far from a real surface's. So may the line-up, where the crystals hardly bond.", "Alone, the slab of Si has states deep in its gap, as a face that isn't fully reconstructed does. Its bare levels, the dipole and the work may therefore be far from a real surface's, and so may the line-up where the crystals hardly bond.", "The joined cell has rearranged, moving an atom of O in LiB₃O₅ by 1.3 Å, and another search could end elsewhere."]}, "run_times": ["structure search with the learned potential PET-MAD and D3 (142 atoms): 676 s on 16 vCPUs (AMD EPYC).", "r²SCAN+rVV10 potentials and edges of a bulk crystal in our DFT code, 2 runs (2 to 36 atoms): 5 to 8 s each on 16 vCPUs (AMD EPYC, Intel Xeon).", "HSE06 band edges of a bulk crystal in our DFT code (36 atoms): 11 s on 60 vCPUs (AMD EPYC).", "HSE06 band edges of a bulk crystal in our DFT code (2 atoms): 6 s on 16 vCPUs (Intel Xeon).", "r²SCAN+rVV10 relaxation of a slab in our DFT code, 5 runs (52 to 142 atoms): 42 to 438 s each on 16 vCPUs (AMD EPYC, Intel Xeon).", "r²SCAN+rVV10 single point of a slab in our DFT code, 5 runs (52 to 142 atoms): 18 to 147 s each on 16 vCPUs (AMD EPYC, Intel Xeon)."]}